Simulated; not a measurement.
{"reaction": "WO2Cl2 + SiHCl3 → WO2(SiCl3)Cl + HCl", "what": "Silylation in the gas: the SiCl3 of SiHCl3 takes the place of Cl on W, and that leaves with its H.", "about": "One reaction of two uncharged molecules in the gas. The first is a precursor for atomic layer or chemical vapour deposition, a fragment of one or the product of its earlier exchanges, and the other a co-reactant, etchant, by-product or radical that it may meet. Such reactions run where doses overlap, and are only analogues of those on a surface. The reaction was listed by rule, so the same pair may react faster in another way, and its molecules may never have been made. Each is taken as a monomer, though some, such as BH3 and many of Al's, dimerise. Formulas show which atoms are joined, and no multiple bonds.", "method": {"program": "PySCF 2.15.1, in Gaussian basis sets with density fitting. Elements beyond Kr have scalar-relativistic core potentials, and lighter ones no relativity.", "search": "The learned potential OrbMol-v2 searched each molecule's shapes, conformers and spins. It sought the path from random guesses with the bonds half made, and by drawing the free molecules together, and followed each saddle down on both sides. Isomers of one complex are taken to interconvert freely.", "structures": "The lowest few forms of each molecule and the lowest path's saddles were relaxed in ωB97X-D3(BJ), in def2-TZVP with def2-SVP on C and H. So were that path's intermediates, and the reactants' complex and the deepest one where the potential binds them by over 34 kJ/mol, in one whole spin. That functional also gave the harmonic vibrations (by finite differences), the dipoles, the Mayer bond orders and the Hirshfeld charges, whose free atoms are spherical, spin-restricted Hartree–Fock ones.", "energies": "Single points on those structures in def2-TZVPD, with no counterpoise correction. ωB97M-V is the main method, and each molecule has the spin that is lowest in it. Open shells are unrestricted, and so is a singlet saddle, pair's complex or molecule with a partly filled d shell, where ωB97X-D3(BJ) finds that lower. Those states were tested for stability only in that functional, from which the others start. The d⁰ molecules of Cr, Ru and Os were tested too, unless a doubt says otherwise, but are taken as open shells only where all four functionals prefer that by 8 kJ/mol or more, since exact exchange favours it. Other singlet molecules are restricted and untested. r²SCAN has no exact exchange, and usually puts barriers too low. Spin–orbit coupling is left out, but for the levels of free O, OH and halogen atoms, which are from separate first-order PBE0 runs in our DFT code.", "CCSD(T)": "On restricted Hartree–Fock orbitals with a frozen core, in def2-TZVPP, plus MP2's change on going to def2-QZVPP. It isn't extrapolated to a complete basis. Transition metals' outer s and p shells, and the d shells of Ga to Br and In to I, are correlated in these valence bases with no counterpoise correction, which overbinds their saddles and complexes (by up to 26 kJ/mol, or 39%, in a few tests in MP2).", "thermal_terms": "Ideal gases at 1 bar, of rigid rotors with unscaled harmonic vibrations, each in one conformer. The entropy of modes under about 100 cm⁻¹ is damped by Grimme's formula. All the methods share these terms.", "rates": "Transition-state theory from the free reactants over each saddle, with Eckart's tunnelling. That is in series with their meeting, as hard spheres 5 Å across, and with the products' parting, by detailed balance with such a meeting (or for a single product, with its falling apart at kT/h). They're forward rates, in the limit of high pressure, with any complex in a steady state. An error of 10 kJ/mol changes one eightfold at 300 °C. The shared entropies' error can be tenfold too, and isn't in the spread."}, "known_errors": ["Against measurements on small molecules, ωB97M-V missed three of our five marks. Its reaction enthalpies are off by 7 kJ/mol on average (8%) in 27 cases with no transition metal, which passed, and by 20 (24%) in 14 with one, which missed. Its 16 rates of abstraction are off threefold on average, which passed. Its 12 other rates are off twentyfold, and their changes between like cases by 106%, which missed. The worst are its only two of transition metals: Ti(NMe2)4 with NH3 is ten million times too slow, for no known reason, and Fe(CO)4 with H2, which changes spin, 20,000 times too fast. Its 20 activation energies are off by 7 kJ/mol (42%), which missed. In that order CCSD(T), which lacks that Ti case, is off by 6%, 16%, elevenfold, eightfold and 21%. Four more cases have no calculated rate. Nearly all the rates are of silanes and germanes, and none is of Mo, W, Ru, Rh or Ir, nor of an exchange between centres, a silylation, an addition to an oxo or a transfer of O.", "In 47 random cases with a rate, most of them small, a separate search from other random starts gave one over ten times higher in 1 (2%), by 300,000 times, and over ten times lower in 2.", "DFT refines only the potential's lowest saddle for a stage, unless that fails. "], "molecules": {"WO2Cl2": {"spin": "singlet", "reacting_bonds": ["W–Cl 2.25 Å, order 1.09"], "charges_e": ["W +0.78"], "dipole_D": 1.84, "symmetry_number": 2}, "SiHCl3": {"spin": "singlet", "reacting_bonds": ["H–Si 1.47 Å, order 0.94"], "dipole_D": 0.83, "symmetry_number": 3}, "WO2(SiCl3)Cl": {"spin": "singlet", "reacting_bonds": ["W–Si 2.54 Å, order 0.86"], "charges_e": ["W +0.67"], "dipole_D": 1.64, "symmetry_number": 1}, "HCl": {"spin": "singlet", "reacting_bonds": ["H–Cl 1.28 Å, order 0.99"], "dipole_D": 1.26, "symmetry_number": 1}}, "reaction_enthalpy_at_298_K_kJ_mol": {"ωB97M-V": 120.5, "PW6B95-D3(BJ)": 119.7, "PBE0-D3(BJ)": 115.6, "r²SCAN-D4": 130.3, "CCSD(T)": 120.2, "range": "14.7 kJ/mol, 12% of their mean size", "signs": "agree"}, "of_which_zero_point_kJ_mol": -7.2, "reaction_entropy_at_298_K_J_mol_K": -9.2, "ωB97M-V_reaction_free_energy_at_1_bar_kJ_mol": {"100 °C": 125.1, "200 °C": 127.4, "300 °C": 129.9, "400 °C": 132.4}, "paths": [{"whole_spin": "singlet", "tries": 192, "path": "The lowest found. A lower one may exist.", "stages": [{"saddle_between": "the reactants' complex and the products' complex, by descents in DFT", "imaginary_mode_cm-1": "628i", "enthalpy_over_the_free_reactants_at_298_K_kJ_mol": {"ωB97M-V": 186.6, "PW6B95-D3(BJ)": 175.9, "PBE0-D3(BJ)": 162.7, "r²SCAN-D4": 168.8, "CCSD(T)": 180.8, "range": "23.9 kJ/mol, 14% of their mean size", "signs": "agree"}, "of_which_zero_point_kJ_mol": -7.0, "entropy_at_298_K_J_mol_K": -160.0, "parting": ["W–Cl 2.56 Å, order 0.52", "H–Si 1.94 Å, order 0.23"], "forming": ["W–Si 2.70 Å, order 0.60", "H–Cl 1.45 Å, order 0.53"], "other_bonds_between_the_two": ["W–H 2.02 Å, order 0.18"], "charge_on_the_first_reactants_atoms_e": -0.08, "structure_Å": "W 0.00 0.00 0.00; Cl -1.65 1.26 0.98; Cl -1.85 -0.45 -1.72; O 1.24 1.05 -0.47; O 0.60 -1.00 1.24; Cl 1.17 -1.85 -3.46; Si 1.16 -1.97 -1.42; H -0.52 -1.03 -1.66; Cl 0.34 -3.74 -0.88; Cl 3.06 -1.85 -0.78"}]}], "rates": {"°C": [100, 200, 300, 400], "log10_rate_constant_cm3_per_molecule_and_s": {"ωB97M-V": [-40.9, -35.4, -31.7, -29.1], "PW6B95-D3(BJ)": [-39.4, -34.2, -30.7, -28.3], "PBE0-D3(BJ)": [-37.6, -32.7, -29.5, -27.3], "r²SCAN-D4": [-38.4, -33.4, -30.1, -27.7], "CCSD(T)": [-40.1, -34.7, -31.2, -28.7], "range": [3.3, 2.7, 2.2, 1.8]}, "ωB97M-V_log10_chance_per_collision": [-31.3, -25.8, -22.2, -19.6], "ωB97M-V_limited_at_300_°C_by": "a saddle", "ωB97M-V_tunnelling_factor_at_the_highest_saddle": [1.3, 1.2, 1.1, 1.1]}, "run_times": ["search over shapes, conformers and spins, with the learned potential OrbMol-v2, 4 runs (2 to 8 atoms): 10 to 19 s each on 4 vCPUs (AMD EPYC, Intel Xeon).", "ωB97X-D3(BJ) relaxations and vibrations, and single points in four functionals, in PySCF, 3 runs (5 to 8 atoms): 83 to 1,332 s each on 8 vCPUs (AMD EPYC, Intel Xeon).", "ωB97X-D3(BJ) relaxations and vibrations, and single points in four functionals, in PySCF (2 atoms): 8 s on 4 vCPUs (AMD EPYC).", "search for a reaction's path, with the learned potential OrbMol-v2, 2 runs (10 atoms): 223 to 311 s each on 16 vCPUs (AMD EPYC).", "ωB97X-D3(BJ) saddle search and vibrations, and single points in four functionals, in PySCF (10 atoms): 2,403 s on 16 vCPUs (AMD EPYC).", "CCSD(T) in a triple-zeta basis, and MP2 in that and a quadruple-zeta one, in PySCF (10 atoms): 2,596 s on 32 vCPUs (AMD EPYC).", "CCSD(T) in a triple-zeta basis, and MP2 in that and a quadruple-zeta one, in PySCF (5 atoms): 248 s on 8 vCPUs (AMD EPYC).", "CCSD(T) in a triple-zeta basis, and MP2 in that and a quadruple-zeta one, in PySCF, 2 runs (2 to 5 atoms): 4 to 143 s each on 4 vCPUs (AMD EPYC).", "CCSD(T) in a triple-zeta basis, and MP2 in that and a quadruple-zeta one, in PySCF (8 atoms): 1,579 s on 16 vCPUs (Intel Xeon)."]}